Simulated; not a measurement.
{"series": "Paramagnetic pairs with In on a site of Ga in wurtzite GaN, at the charge +1", "what_changes": "its partner (a small v is a vacancy)", "about": "These values are gathered from the members' own records, and the series may have further members that aren't given here. A pair of members is compared in the methods that have both. The methods disagree on it if two put it in opposite orders, each by more than any stated margin, and it's otherwise too close to tell if one is within that margin. Signs are counted likewise. A percentage is null where the mean size is within the margin. Agreement between methods doesn't show that they're right.", "quantities": [{"quantity": "the principal hyperfine coupling of ⁶⁹Ga, for the shell and along the axis where it's largest in HSE06, in MHz", "methods_and_checks": ["These are calculated by DFT in VASP, in HSE06, a dielectric-dependent PBE0, r²SCAN and PBEsol, all at HSE06's static structure, with no spin–orbit coupling. Even in the hybrids, a small isotropic part can be off by tens of per cent or more for that reason, as each record's tests on radicals show. Each cell has one k-point. For the same spin density a coupling goes as 1/S. Against measured couplings, HSE06's median error in size was 7% for nuclei other than transition-metal guests' own, which passed our check, and 39% for those, which missed it: d³ and d⁵ ions were too small, and the d⁷ and d⁸ ions of Co, Ni and Cu too large."], "members": [{"member": "B_Ga, S = 1/2", "HSE06": -100.0, "DD-PBE0": -96.6, "r²SCAN": -102.0, "PBEsol": -80.4}, {"member": "Ca_Ga, S = 1", "HSE06": -51.7, "DD-PBE0": -49.7, "r²SCAN": -47.1, "PBEsol": -30.0}, {"member": "Cd_Ga, S = 1", "HSE06": -49.0, "DD-PBE0": -42.4, "r²SCAN": -36.0, "PBEsol": -23.1}, {"member": "F_N, S = 1/2", "note": "never the lowest charge", "HSE06": 64.6, "DD-PBE0": 70.7, "r²SCAN": 81.7, "PBEsol": 91.9}, {"member": "Fe_Ga, S = 2", "HSE06": 16.7, "DD-PBE0": 15.7, "r²SCAN": 15.8, "PBEsol": 14.8}, {"member": "Mn_Ga, S = 3/2", "HSE06": 30.0, "DD-PBE0": 30.3, "r²SCAN": 35.4, "PBEsol": 34.8}], "agreement": {"margin": 1.0, "all methods": {"on_each_member's_sign": {"agree": 6, "disagree": 0}, "on_each_pair's_order": {"agree": 15, "disagree": 0}}, "DD-PBE0 against HSE06": {"on_each_member's_sign": {"agree": 6, "disagree": 0}, "on_each_pair's_order": {"agree": 15, "disagree": 0}, "mean_difference": 2.9, "mean_absolute_difference_as_percent_of_the_mean_size": 6.2, "mean_absolute_difference_in_changes_between_members_as_percent_of_their_mean_size": 5.0}, "r²SCAN against HSE06": {"on_each_member's_sign": {"agree": 6, "disagree": 0}, "on_each_pair's_order": {"agree": 15, "disagree": 0}, "mean_difference": 6.2, "mean_absolute_difference_as_percent_of_the_mean_size": 13.8, "mean_absolute_difference_in_changes_between_members_as_percent_of_their_mean_size": 12.2}, "PBEsol against HSE06": {"on_each_member's_sign": {"agree": 6, "disagree": 0}, "on_each_pair's_order": {"agree": 15, "disagree": 0}, "mean_difference": 16.2, "mean_absolute_difference_as_percent_of_the_mean_size": 32.4, "mean_absolute_difference_in_changes_between_members_as_percent_of_their_mean_size": 18.6}}}, {"quantity": "the principal hyperfine coupling of ¹⁴N, for the shell and along the axis where it's largest in HSE06, in MHz", "methods_and_checks": ["These are calculated by DFT in VASP, in HSE06, a dielectric-dependent PBE0, r²SCAN and PBEsol, all at HSE06's static structure, with no spin–orbit coupling. Even in the hybrids, a small isotropic part can be off by tens of per cent or more for that reason, as each record's tests on radicals show. Each cell has one k-point. For the same spin density a coupling goes as 1/S. Against measured couplings, HSE06's median error in size was 7% for nuclei other than transition-metal guests' own, which passed our check, and 39% for those, which missed it: d³ and d⁵ ions were too small, and the d⁷ and d⁸ ions of Co, Ni and Cu too large."], "members": [{"member": "B_Ga, S = 1/2", "HSE06": 107.0, "DD-PBE0": 102.0, "r²SCAN": 127.0, "PBEsol": 74.4}, {"member": "Ca_Ga, S = 1", "HSE06": 49.0, "DD-PBE0": 44.8, "r²SCAN": 45.9, "PBEsol": 23.3}, {"member": "Cd_Ga, S = 1", "HSE06": 28.1, "DD-PBE0": 24.1, "r²SCAN": 22.3, "PBEsol": 12.1}, {"member": "F_N, S = 1/2", "note": "never the lowest charge", "HSE06": 34.8, "DD-PBE0": 34.0, "r²SCAN": 37.2, "PBEsol": 30.2}, {"member": "Fe_Ga, S = 2", "HSE06": 7.45, "DD-PBE0": 7.28, "r²SCAN": 8.47, "PBEsol": 6.46}, {"member": "Mn_Ga, S = 3/2", "HSE06": -8.21, "DD-PBE0": -6.67, "r²SCAN": -5.21, "PBEsol": -3.61}], "agreement": {"margin": 1.0, "all methods": {"on_each_member's_sign": {"agree": 6, "disagree": 0}, "on_each_pair's_order": {"agree": 14, "disagree": 1}}, "DD-PBE0 against HSE06": {"on_each_member's_sign": {"agree": 6, "disagree": 0}, "on_each_pair's_order": {"agree": 15, "disagree": 0}, "mean_difference": -2.1, "mean_absolute_difference_as_percent_of_the_mean_size": 6.7, "mean_absolute_difference_in_changes_between_members_as_percent_of_their_mean_size": 6.8}, "r²SCAN against HSE06": {"on_each_member's_sign": {"agree": 6, "disagree": 0}, "on_each_pair's_order": {"agree": 15, "disagree": 0}, "mean_difference": 2.92, "mean_absolute_difference_as_percent_of_the_mean_size": 15.1, "mean_absolute_difference_in_changes_between_members_as_percent_of_their_mean_size": 21.0}, "PBEsol against HSE06": {"on_each_member's_sign": {"agree": 6, "disagree": 0}, "on_each_pair's_order": {"agree": 14, "disagree": 1}, "mean_difference": -12.5, "mean_absolute_difference_as_percent_of_the_mean_size": 36.0, "mean_absolute_difference_in_changes_between_members_as_percent_of_their_mean_size": 38.4}}}]}